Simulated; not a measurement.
{"material": "R-3m RbYS₂(0001) on R-3c Al₂O₃(0001)", "family": "junctions of semiconductors and insulators", "design": {"substrate": "Al2O3", "film": "RbYS2", "fit": 1}, "method": "One abrupt interface between two stoichiometric slabs in vacuum, at 0 K, with the film strained to the substrate. Indices are on the axes of each space group's standard setting. Each crystal was relaxed beforehand in r²SCAN+rVV10 in VASP. The learned potential PET-MAD ranked its faces and endings, and with D3 chose the arrangement, and but for magnetic metals and some other magnets set the film's thinning and inner displacements and each slab's far face, which DFT holds as they are. r²SCAN+rVV10 in our DFT code (PAW, 480 eV, dipole correction) relaxed up to 6 Å on each side of the interface, and the same atoms of each slab alone, for up to three pairs of endings. The values are those of the pair with the highest work of separation less the cost of its two cuts, which is the potential's less what the bare slabs gain in DFT. Band edges are those of the unstrained bulk crystals in HSE06, plus any spin–orbit shift from r²SCAN in VASP, lined up by the atoms' potentials in each slab's middle, and followed to the interface along any field there.", "check_against_measurements": {"summary": "The valence offsets were compared with published measurements on 103 pairs, whatever face was measured, and the conduction offsets on 40, many of them derived from measured gaps. They were 0.91 and 0.93 eV off (root mean square). Half of the valence offsets were within 0.38 eV, but 19 missed by over 1 eV, and the worst by 3.9 eV. Sorted afterwards, those with a face that is said to be made neutral by a partly filled plane, or with a warning of a field, did no better than predicting no change, and those with a gap of over 6 eV were about 1.2 eV off. The work and the dipole are unchecked. About a fifth of the library was added after this comparison: most of its magnets, ordered alloys and semimetals, every crystal of over 24 atoms, and those with Pr, Nd or a noble gas.", "properties": {"valence offset": {"bar": "missed, with a mean error in a change of 0.92 eV, against a bar of 0.35 and 1.76 for predicting no change", "least_change_taken_as_resolved": "0.95 eV"}, "conduction offset": {"bar": "missed, with a mean error in a change of 0.70 eV, against a bar of 0.35 and 1.42 for predicting no change", "least_change_taken_as_resolved": "0.95 eV"}}}, "known_limit": "Our DFT code often warns that a k-mesh, which is shifted off Γ, lacks the crystal's symmetry. For 107 bulk crystals with that warning, the HSE06 gaps were within 0.1 eV of VASP's. Its effect on the slabs is untested.", "warnings": ["Nothing tests how far the two crystals would react in time, or whether this interface could be grown. Other faces, endings or oxygen contents can give very different values."], "caution": "Some of these results are doubtful; see the notes after them.", "substrate": {"formula": "Al2O3", "space_group": "R-3c", "lattice_lengths_A": [4.749, 4.749, 12.952], "face": "(0001)", "cells_in_the_ending": 1, "outer_planes_before_relaxing": "Al, O₃ at 0.8 Å, Al at 1.7 Å, Al at 2.2 Å", "on_the_relaxed_bare_face": "each element's outermost atom lies at a depth of 0.0 Å for Al and 0.2 Å for O", "hse06_gap_eV": 8.2, "r2scan_rvv10_gap_without_spin_orbit_coupling_eV": 7.18, "spin_orbit_coupling_included": false, "bare_ionisation_energy_eV": 7.6, "bare_electron_affinity_eV": -0.59}, "film": {"formula": "RbYS2", "space_group": "R-3m", "lattice_lengths_A": [4.047, 4.047, 22.85], "face": "(0001)", "cells_in_the_ending": 2, "outer_planes_before_relaxing": "Rb, S₂ at 2.3 Å", "on_the_relaxed_bare_face": "each element's outermost atom lies at a depth of 0.0 Å for Rb, 2.0 Å for S and 3.4 Å for Y", "note": "The lattice lengths are the unstrained crystal's, and the bare levels the strained film's.", "hse06_gap_eV": 3.22, "r2scan_rvv10_gap_without_spin_orbit_coupling_eV": 2.65, "spin_orbit_coupling_included": true, "bare_ionisation_energy_eV": 2.35, "bare_electron_affinity_eV": -0.87}, "fit": "4 cells of RbYS₂(0001) on 3 of Al₂O₃(0001), with [11-20] along [10-10], in 58.6 Å² and 168 atoms; the film is strained by +1.6% and +1.6% in the plane and −1.0% along its normal", "values": {"valence_offset_eV": 2.53, "conduction_offset_eV": -2.45, "work_of_separation_J_per_m2": 0.48, "shortest_distance_across_A": 2.5, "interface_dipole_eV": -2.72, "alignment": "straddling (type I), with the lower conduction edge in RbYS₂ and the higher valence edge in RbYS₂"}, "standard_errors": {}, "definitions": {"valence_offset_eV": "The film's valence edge less the substrate's.", "conduction_offset_eV": "The film's conduction edge less the substrate's.", "work_of_separation_J_per_m2": "The energy to part the interface into two relaxed slabs, with the film still strained.", "shortest_distance_across_A": "The shortest distance between an atom of the substrate and one of the film.", "interface_dipole_eV": "How far joining raises the film's levels against the substrate's, from where a common vacuum level puts them."}, "search": ["the learned potential PET-MAD, with D3's dispersion, relaxed 32 placings, and has a work of separation of 0.47 J/m² for this one", "Al₂O₃ ends, before relaxing and in one cell of its face, in Al, O₃ at 0.8 Å, Al at 1.7 Å, Al at 2.2 Å", "RbYS₂(0001) is made neutral by a partly filled outer plane, and ends, before relaxing and in 2 cells of its face, in Rb, S₂ at 2.3 Å"], "other_endings": [], "bonding": "shortest distance across 2.50 Å (S–Al, the film's atom first); contacts within 1.17 times their covalent radii and 0.7 Å of both atoms' shortest: S–Al 1.7 per nm² at 2.50 Å, Rb–O 11.9 per nm² at 2.60–3.28 Å, Rb–Al 3.4 per nm² at 3.30–3.34 Å", "structure": {"cell_A": [[0.0, 8.226, 0.0], [-7.124, -4.113, 0.0], [0.0, 0.0, 53.76]], "symbols": "Al O O O Al Al O O O Al Al O O O Al Al O O O Al Al O O O Al Al O O O Al Al O O O Al Al O O O Al Al O O O Al Al O O O Al Al O O O Al Al O O O Al Al O O O Al Al O O O Al Al O O O Al Al O O O Al Al O O O Al Al O O O Al Al O O O Al Al O O O Al Al O O O Al Al O O O Al Al O O O Al Al O O O Al Rb S S Y Y S S Rb Rb S S Y Y S S Rb Rb S S Y Y S S Rb Rb S S Y Y S S Rb Rb S S Y Y S S Rb Rb S S Y Y S S Rb", "substrate_atoms": 120, "positions_from_the_learned_potential_A": [[-4.75, 2.74, 7.08], [-3.95, 1.27, 7.28], [-3.87, 4.17, 7.28], [-1.68, 2.78, 7.28], [-2.37, 1.37, 8.16], [-7.12, 4.11, 8.42], [-3.11, 0.09, 9.42], [-0.9, 1.37, 9.42], [-3.11, 2.65, 9.42], [-4.75, 2.74, 10.3], [-2.37, 1.37, 10.75], [-4.02, 4.0, 11.6], [-6.2, 2.74, 11.6], [-4.02, 1.48, 11.6], [-2.37, 4.11, 12.44], [-4.75, 2.74, 12.92], [-3.1, 2.85, 13.76], [-5.67, 4.11, 13.76], [-0.73, 1.26, 13.76], [-2.37, 1.37, 14.6], [-4.75, 0.0, 15.08], [-1.65, 2.63, 15.92], [-3.83, 1.37, 15.92], [-1.65, 0.11, 15.92], [-4.75, 2.74, 16.76], [-2.37, 1.37, 17.24], [-5.48, 1.48, 18.08], [-3.29, 2.74, 18.08], [-5.48, 4.0, 18.08], [-2.39, 4.09, 18.91], [-4.75, 2.74, 19.39], [-4.02, 1.28, 20.25], [-3.85, 4.11, 20.25], [-1.65, 2.85, 20.25], [-2.4, 1.4, 21.27], [-4.76, 0.02, 21.55], [-3.16, 0.09, 22.36], [-0.85, 1.35, 22.38], [-3.09, 2.71, 22.46], [-4.76, 2.75, 22.78], [-7.12, -1.37, 7.08], [-6.32, -2.84, 7.28], [-6.25, 0.06, 7.28], [-4.05, -1.33, 7.28], [-4.75, 5.48, 8.16], [-2.37, 4.11, 8.42], [-5.49, 4.2, 9.42], [-3.27, 5.48, 9.42], [-5.49, -1.46, 9.42], [-7.12, -1.37, 10.3], [-4.75, -2.74, 10.75], [-6.4, -0.11, 11.6], [-1.45, 2.74, 11.6], [-6.4, -2.63, 11.6], [-4.75, -0.0, 12.44], [-7.12, -1.37, 12.92], [-5.48, -1.26, 13.76], [-0.92, 4.11, 13.76], [-3.1, 5.37, 13.76], [-4.75, 5.48, 14.6], [-7.12, 4.11, 15.08], [-4.02, -1.48, 15.92], [-6.2, -2.74, 15.92], [-4.02, 4.22, 15.92], [-0.0, 2.74, 16.76], [-4.75, 5.48, 17.24], [-0.73, 1.48, 18.08], [-5.67, -1.37, 18.08], [-0.73, 4.0, 18.08], [-4.76, 0.02, 18.92], [-7.12, -1.37, 19.4], [-6.39, -2.85, 20.26], [-6.2, -0.0, 20.26], [-3.91, -1.31, 20.32], [-4.76, 5.45, 21.3], [-7.11, 4.11, 21.55], [-5.56, 4.2, 22.44], [-3.23, 5.43, 22.37], [-5.45, -1.41, 22.39], [-7.09, -1.37, 22.77], [-2.37, -1.37, 7.08], [-1.57, 5.38, 7.28], [-1.5, 0.06, 7.28], [-6.43, 2.78, 7.28], [-7.12, 1.37, 8.16], [-4.75, -0.0, 8.42], [-0.74, 4.2, 9.42], [-5.65, 1.37, 9.42], [-0.74, 6.76, 9.42], [-2.37, 6.85, 10.3], [-0.0, 5.48, 10.75], [-1.65, -0.11, 11.6], [-3.83, -1.37, 11.6], [-1.65, 5.6, 11.6], [-0.0, 8.23, 12.44], [-2.37, 6.85, 12.92], [-0.73, 6.97, 13.76], [-3.29, -0.0, 13.76], [-5.48, 1.26, 13.76], [-0.0, 5.48, 14.6], [-2.37, 4.11, 15.08], [-6.4, 2.63, 15.92], [-1.45, 5.48, 15.92], [-6.4, 0.11, 15.92], [-2.37, 6.85, 16.76], [-7.12, 1.37, 17.24], [-3.1, 5.6, 18.08], [-0.92, 6.85, 18.08], [-3.1, -0.11, 18.08], [-7.1, 4.12, 18.92], [-2.37, 6.85, 19.26], [-1.65, 5.47, 20.31], [-1.53, -0.05, 20.31], [-6.39, 2.84, 20.26], [-7.09, 1.38, 21.3], [-2.39, 4.09, 21.53], [-0.79, 4.18, 22.38], [-5.62, 1.32, 22.45], [-0.74, 6.82, 22.39], [-2.39, -1.37, 21.83], [-1.81, 4.86, 46.68], [-6.6, 0.75, 44.62], [-3.01, -1.3, 44.65], [-4.24, 4.86, 43.22], [-0.63, 6.92, 43.17], [-1.86, 4.87, 41.74], [-5.38, -1.3, 41.74], [-3.02, -1.3, 39.44], [-6.58, 0.75, 39.44], [-0.65, 6.92, 37.12], [-4.21, 4.87, 37.12], [-5.4, -1.3, 35.67], [-1.83, 4.87, 35.67], [-3.02, -1.3, 34.22], [-6.58, 0.75, 34.22], [-4.21, 4.87, 31.9], [-0.65, 6.92, 31.9], [-1.83, 4.84, 29.65], [-5.42, -1.3, 29.67], [-6.56, 0.75, 28.16], [-3.05, -1.31, 28.23], [-4.22, 4.86, 26.77], [-0.64, 6.93, 26.87], [-1.86, 5.08, 24.78], [-1.81, 0.75, 46.68], [-6.6, -3.36, 44.62], [-3.01, 2.81, 44.65], [-4.24, 0.75, 43.22], [-0.63, 2.81, 43.17], [-1.86, 0.75, 41.74], [-5.38, 2.81, 41.74], [-3.02, 2.81, 39.44], [-6.58, -3.36, 39.44], [-0.65, 2.81, 37.12], [-4.21, 0.75, 37.12], [-5.4, 2.81, 35.67], [-1.83, 0.75, 35.67], [-3.02, 2.81, 34.22], [-6.58, -3.36, 34.22], [-4.21, 0.75, 31.9], [-0.65, 2.81, 31.9], [-1.83, 0.78, 29.64], [-5.39, 2.81, 29.66], [-6.56, -3.36, 28.15], [-3.06, 2.81, 28.16], [-4.24, 0.76, 26.78], [-0.61, 2.8, 26.6], [-1.94, 0.53, 24.79]], "relaxed_positions_A": [[-4.75, 2.74, 7.08], [-3.95, 1.27, 7.28], [-3.87, 4.17, 7.28], [-1.68, 2.78, 7.28], [-2.37, 1.37, 8.16], [-7.12, 4.11, 8.42], [-3.11, 0.09, 9.42], [-0.9, 1.37, 9.42], [-3.11, 2.65, 9.42], [-4.75, 2.74, 10.3], [-2.37, 1.37, 10.75], [-4.02, 4.0, 11.6], [-6.2, 2.74, 11.6], [-4.02, 1.48, 11.6], [-2.37, 4.11, 12.44], [-4.75, 2.74, 12.92], [-3.1, 2.85, 13.76], [-5.67, 4.11, 13.76], [-0.73, 1.26, 13.76], [-2.37, 1.37, 14.6], [-4.75, 0.0, 15.08], [-1.65, 2.63, 15.92], [-3.83, 1.37, 15.92], [-1.65, 0.11, 15.92], [-4.75, 2.74, 16.76], [-2.37, 1.37, 17.24], [-5.48, 1.48, 18.08], [-3.29, 2.74, 18.08], [-5.48, 4.0, 18.08], [-2.39, 4.08, 18.94], [-4.75, 2.74, 19.41], [-4.01, 1.28, 20.26], [-3.85, 4.1, 20.26], [-1.66, 2.86, 20.24], [-2.37, 1.41, 21.29], [-4.79, -0.0, 21.58], [-3.16, 0.08, 22.33], [-0.83, 1.4, 22.39], [-3.08, 2.71, 22.48], [-4.76, 2.75, 22.72], [-7.12, -1.37, 7.08], [-6.32, -2.84, 7.28], [-6.25, 0.06, 7.28], [-4.05, -1.33, 7.28], [-4.75, 5.48, 8.16], [-2.37, 4.11, 8.42], [-5.49, 4.2, 9.42], [-3.27, 5.48, 9.42], [-5.49, -1.46, 9.42], [-7.12, -1.37, 10.3], [-4.75, -2.74, 10.75], [-6.4, -0.11, 11.6], [-1.45, 2.74, 11.6], [-6.4, -2.63, 11.6], [-4.75, 0.0, 12.44], [-7.12, -1.37, 12.92], [-5.48, -1.26, 13.76], [-0.92, 4.11, 13.76], [-3.1, 5.37, 13.76], [-4.75, 5.48, 14.6], [-7.12, 4.11, 15.08], [-4.02, -1.48, 15.92], [-6.2, -2.74, 15.92], [-4.02, 4.22, 15.92], [0.0, 2.74, 16.76], [-4.75, 5.48, 17.24], [-0.73, 1.48, 18.08], [-5.67, -1.37, 18.08], [-0.73, 4.0, 18.08], [-4.76, 0.03, 18.95], [-7.12, -1.37, 19.43], [-6.39, -2.87, 20.24], [-6.19, 0.01, 20.25], [-3.92, -1.3, 20.31], [-4.78, 5.47, 21.33], [-7.12, 4.14, 21.58], [-5.56, 4.2, 22.46], [-3.23, 5.44, 22.34], [-5.49, -1.42, 22.41], [-7.07, -1.36, 23.14], [-2.37, -1.37, 7.08], [-1.57, 5.38, 7.28], [-1.5, 0.06, 7.28], [-6.43, 2.78, 7.28], [-7.12, 1.37, 8.16], [-4.75, -0.0, 8.42], [-0.74, 4.2, 9.42], [-5.65, 1.37, 9.42], [-0.74, 6.76, 9.42], [-2.37, 6.85, 10.3], [-0.0, 5.48, 10.75], [-1.65, -0.11, 11.6], [-3.83, -1.37, 11.6], [-1.65, 5.6, 11.6], [0.0, 8.23, 12.44], [-2.37, 6.85, 12.92], [-0.73, 6.97, 13.76], [-3.29, 0.0, 13.76], [-5.48, 1.26, 13.76], [0.0, 5.48, 14.6], [-2.37, 4.11, 15.08], [-6.4, 2.63, 15.92], [-1.45, 5.48, 15.92], [-6.4, 0.11, 15.92], [-2.37, 6.85, 16.76], [-7.12, 1.37, 17.24], [-3.1, 5.6, 18.08], [-0.92, 6.85, 18.08], [-3.1, -0.11, 18.08], [-7.09, 4.12, 18.95], [-2.37, 6.85, 19.26], [-1.65, 5.48, 20.31], [-1.54, -0.06, 20.31], [-6.39, 2.84, 20.27], [-7.1, 1.36, 21.33], [-2.35, 4.08, 21.55], [-0.76, 4.15, 22.39], [-5.62, 1.32, 22.46], [-0.75, 6.82, 22.38], [-2.39, -1.37, 21.77], [-1.77, 4.91, 46.49], [-6.55, 0.8, 44.44], [-2.97, -1.26, 44.46], [-4.19, 4.91, 43.03], [-0.59, 6.97, 42.98], [-1.81, 4.91, 41.55], [-5.34, -1.25, 41.55], [-2.98, -1.25, 39.26], [-6.54, 0.8, 39.26], [-0.61, 6.97, 36.94], [-4.17, 4.91, 36.94], [-5.35, -1.25, 35.48], [-1.79, 4.92, 35.48], [-2.98, -1.25, 34.03], [-6.54, 0.8, 34.03], [-4.17, 4.91, 31.71], [-0.61, 6.97, 31.71], [-1.73, 4.84, 29.39], [-5.41, -1.26, 29.39], [-6.48, 0.81, 27.88], [-2.98, -1.25, 28.05], [-4.11, 4.9, 26.64], [-0.57, 6.97, 26.69], [-1.88, 5.18, 24.62], [-1.77, 0.8, 46.49], [-6.55, -3.31, 44.44], [-2.97, 2.86, 44.46], [-4.19, 0.8, 43.03], [-0.59, 2.86, 42.98], [-1.81, 0.8, 41.55], [-5.34, 2.86, 41.55], [-2.98, 2.86, 39.26], [-6.54, -3.31, 39.26], [-0.61, 2.86, 36.94], [-4.17, 0.8, 36.94], [-5.35, 2.86, 35.48], [-1.79, 0.8, 35.48], [-2.98, 2.86, 34.03], [-6.54, -3.31, 34.03], [-4.17, 0.8, 31.71], [-0.61, 2.86, 31.71], [-1.72, 0.88, 29.37], [-5.4, 2.87, 29.43], [-6.48, -3.29, 27.81], [-3.14, 2.86, 28.07], [-4.15, 0.83, 26.66], [-0.12, 2.79, 25.64], [-1.99, 0.47, 24.62]], "largest_force_eV_per_A": 0.104}, "notes_on_the_results": {"warnings": ["RbYS₂'s bare levels, and so the dipole, are those of its partly filled plane, and may be far from a real surface's. So may the line-up, where the crystals hardly bond.", "The joined cell has rearranged, moving an atom of Al in Al₂O₃ by 1.5 Å, and another search could end elsewhere."]}, "run_times": ["structure search with the learned potential PET-MAD and D3 (168 atoms): 313 s on 16 vCPUs (Intel Xeon).", "r²SCAN+rVV10 potentials and edges of a bulk crystal in our DFT code, 2 runs (4 to 10 atoms): 6 to 8 s each on 16 vCPUs (AMD EPYC, Intel Xeon).", "HSE06 band edges of a bulk crystal in our DFT code, 2 runs (4 to 10 atoms): 7 to 20 s each on 16 vCPUs (AMD EPYC, Intel Xeon).", "r²SCAN+rVV10 relaxation of a slab in our DFT code, 3 runs (48 to 168 atoms): 29 to 520 s each on 16 vCPUs (AMD EPYC).", "r²SCAN+rVV10 single point of a slab in our DFT code, 3 runs (48 to 168 atoms): 31 to 218 s each on 16 vCPUs (AMD EPYC)."]}